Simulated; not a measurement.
{"formula": "Y2GeWO8", "space_group": "I-4", "property": "Raman spectrum", "method": {"name": "harmonic modes at Γ, from force constants, Born charges and Raman tensors by perturbation theory in r²SCAN, with Placzek's formula for a powder's areas at 532 nm and 300 K, off resonance", "program": "The DFT code, with our own scripts for the modes, their symmetries and their areas", "known_error": "In our tests on 40 insulators, half of 110 measured Raman lines were met within 1.4%, and nine in ten within 7%; the line of largest area was the one that is measured strongest in 8 of 10 crystals (whose spectra we took from memory), and no efficiency was set against a measured one."}, "notes": ["Strongest means of largest area. Widths aren't calculated, and a narrow line may stand taller.", "Only a few kinds of bond are examined in naming a mode's motion, so it may also stretch others.", "Polar modes are given at their transverse frequencies, with only the Raman area that is scattered within about 15 cm⁻¹ of those. Their longitudinal and oblique waves scatter at other frequencies, and are left out of the lines, the total and the shares.", "Stability away from Γ wasn't calculated.", "The values leave out spin–orbit coupling.", "The remaining notes are on the crystal's structure and ground state.", "In a wide-gap oxide of Ti, V, Nb, Ta, Mo or W, the gap in r²SCAN is typically 0 to 15% below the measured edge of absorption, by our tests."], "caution": "The crystal's structure or ground state is in some doubt; see the notes after the results.", "values": {"lines_allowed_by_symmetry": 24, "strongest_line_cm-1": 911, "strongest_line_percent_of_area": 40, "strongest_line_efficiency_1e-9_per_cm_per_sr": 440, "total_efficiency_1e-9_per_cm_per_sr": 1100, "lines": [{"frequency_cm-1": 65, "symmetry": "B", "area_percent_of_strongest": 22, "kinetic_energy_and_motion": "W 51%, O 23%, Y 20%"}, {"frequency_cm-1": 120, "symmetry": "E", "area_percent_of_strongest": 19, "kinetic_energy_and_motion": "O 44%, W 32%"}, {"frequency_cm-1": 176, "symmetry": "E", "area_percent_of_strongest": 2, "kinetic_energy_and_motion": "Y 59%, O 38%"}, {"frequency_cm-1": 196, "symmetry": "E", "area_percent_of_strongest": 3, "kinetic_energy_and_motion": "Y 57%, O 25%, W 15%"}, {"frequency_cm-1": 202, "symmetry": "B", "area_percent_of_strongest": 1, "kinetic_energy_and_motion": "Y 51%, Ge 40%"}, {"frequency_cm-1": 218, "symmetry": "B", "area_percent_of_strongest": 1, "kinetic_energy_and_motion": "Y 70%, O 27%"}, {"frequency_cm-1": 246, "symmetry": "E", "area_percent_of_strongest": "<1", "kinetic_energy_and_motion": "Ge 37%, Y 34%, O 27%"}, {"frequency_cm-1": 247, "symmetry": "A", "area_percent_of_strongest": 18, "kinetic_energy_and_motion": "O 100%"}, {"frequency_cm-1": 274, "symmetry": "B", "area_percent_of_strongest": "<1", "kinetic_energy_and_motion": "O 59%, Y 23%, Ge 16%"}, {"frequency_cm-1": 297, "symmetry": "A", "area_percent_of_strongest": 3, "kinetic_energy_and_motion": "O 100%"}, {"frequency_cm-1": 334, "symmetry": "E", "area_percent_of_strongest": 3, "kinetic_energy_and_motion": "O 85%"}, {"frequency_cm-1": 346, "symmetry": "A", "area_percent_of_strongest": 17, "kinetic_energy_and_motion": "O 100%"}, {"frequency_cm-1": 366, "symmetry": "B", "area_percent_of_strongest": 21, "kinetic_energy_and_motion": "O 96%"}, {"frequency_cm-1": 371, "symmetry": "E", "area_percent_of_strongest": 1, "kinetic_energy_and_motion": "O 87%"}, {"frequency_cm-1": 448, "symmetry": "E", "area_percent_of_strongest": 10, "kinetic_energy_and_motion": "O 96%"}, {"frequency_cm-1": 460, "symmetry": "B", "area_percent_of_strongest": 3, "kinetic_energy_and_motion": "O 90%"}, {"frequency_cm-1": 477, "symmetry": "B", "area_percent_of_strongest": 3, "kinetic_energy_and_motion": "O 96%"}, {"frequency_cm-1": 528, "symmetry": "A", "area_percent_of_strongest": 6, "kinetic_energy_and_motion": "O 100%"}, {"frequency_cm-1": 673, "symmetry": "B", "area_percent_of_strongest": "<1", "kinetic_energy_and_motion": "O 88%; stretches Ge–O"}, {"frequency_cm-1": 682, "symmetry": "E", "area_percent_of_strongest": "<1", "kinetic_energy_and_motion": "O 84%; stretches Ge–O"}, {"frequency_cm-1": 737, "symmetry": "A", "area_percent_of_strongest": 6, "kinetic_energy_and_motion": "O 100%; stretches Ge–O"}, {"frequency_cm-1": 776, "symmetry": "E", "area_percent_of_strongest": 5, "kinetic_energy_and_motion": "O 90%; stretches W–O"}, {"frequency_cm-1": 804, "symmetry": "B", "area_percent_of_strongest": 3, "kinetic_energy_and_motion": "O 90%; stretches W–O"}, {"frequency_cm-1": 911, "symmetry": "A", "area_percent_of_strongest": 100, "kinetic_energy_and_motion": "O 100%; stretches W–O"}], "optical_modes_by_where_symmetry_allows_them": {"Raman": "6A", "Raman and infrared": "9B + 9E"}, "mean_electronic_permittivity": 4.19}, "structure": {"cell": {"a": 5.099, "c": 11.02}, "sites": [["Y", "2a", 0, 0, 0], ["Y", "2c", 0, 0.5, 0.25], ["Ge", "2b", 0, 0, 0.5], ["W", "2d", 0, 0.5, 0.75], ["O", "8g", 0.1576, 0.2408, 0.8326], ["O", "8g", 0.17, 0.7608, 0.4126]], "relaxed_in": "r²SCAN", "starting_structure": "a guess, made by putting other elements into another crystal's structure, and relaxing or resizing it with learned potentials"}, "ground_state": {"method": "r²SCAN", "program": "dft", "energy_above_hull_meV_per_atom": 0, "magnetic_order": "none"}, "notes_on_the_results": {"notes": ["In the vibration at 911 cm⁻¹, with the largest move of an atom taken as 0.1 Å, the first-order changes of length include +0.10 Å for W–O (1.79 Å long) and −0.07 to 0.00 Å for Y–O (2.32 to 2.39 Å long, and changing most at 2.36).", "For the three strongest lines, the sites with at least 15% of the kinetic energy are: O1 (99%) in the A line at 911 cm⁻¹; W (51%), Y2 (19%) and O2 (16%) in the B line at 65 cm⁻¹; O2 (59%) and O1 (37%) in the B line at 366 cm⁻¹. An element's sites are numbered in the structure's order.", "The remaining notes are on the crystal's structure and ground state.", "In a separate calculation of its elastic constants at 0 K, a strain lowered the structure's energy, so it came out mechanically unstable. These values are for it undistorted."]}, "run_times": {"this_property": ["r²SCAN DFPT Γ-point phonons, permittivity and Born charges with their ground state (12 atoms, 75 k-points, further k-points of its own for the field's response): 12 s on 16 vCPUs (AMD EPYC).", "r²SCAN DFPT Raman tensors and χ⁽²⁾ with their ground state (12 atoms, 3×3×3 k-mesh, 4×4×4 k-mesh for the density and further k-points of its own for the field's response): 91 s on 16 vCPUs (Intel Xeon).", "Together these used 27 vCPU-minutes."]}}